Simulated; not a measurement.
{"material": "C2/m TaSb₂(001) on I-42d AgAlSe₂(101)", "family": "metals on semiconductors and insulators", "design": {"substrate": "AgAlSe2", "film": "TaSb2", "fit": 1}, "method": "One abrupt interface between two stoichiometric slabs in vacuum, at 0 K, with the film strained to the substrate. Indices are on the axes of each space group's standard setting. Each crystal was relaxed beforehand in r²SCAN+rVV10 in VASP. The learned potential PET-MAD ranked its faces and endings, and with D3 chose the arrangement, and but for magnetic metals and some other magnets set the film's thinning and inner displacements and each slab's far face, which DFT holds as they are. r²SCAN+rVV10 in our DFT code (PAW, 480 eV, dipole correction) relaxed up to 6 Å on each side of the interface, and the same atoms of each slab alone, for up to three pairs of endings. The values are those of the pair with the highest work of separation less the cost of its two cuts, which is the potential's less what the bare slabs gain in DFT. Band edges are those of the unstrained bulk crystals in HSE06, plus any spin–orbit shift from r²SCAN in VASP, lined up by the atoms' potentials in each slab's middle, and followed to the interface along any field there.", "check_against_measurements": {"summary": "The barriers were compared with published measurements on 249 pairs, whatever face was measured and with a pair's two barriers related by its measured gap, and were 0.45 eV off for electrons and 0.53 for holes (root mean square), with the largest misses on wide gaps. Their differences between two substrates under one metal beat predicting none, though for electrons only narrowly without the gaps of over 5 eV, but those between two metals on one substrate didn't: they were 0.44 eV off against 0.38, though 70% of those measured at 0.2 eV or more had the right sign. The works were compared with those of 62 pairs, mostly from liquid drops on ceramics or glass and then raised by 28% (the median by which the solid metals' calculated surface energies exceed their liquids' measured surface tensions), and were 0.76 J/m² too high on average, most of all on nitrides, SiC and diamond, and their differences were worse than predicting none (1.04 against 0.54 J/m²). The dipole is unchecked. Where two metals' barriers were calculated to differ by 0.65 eV or more, the measured difference was typically a third of that, so a ranking of metals is the calculation's, and may not hold in real contacts. The 25 electron barriers that were calculated at 0.6 eV or less, with 1.5 eV or more for holes, were 0.5 eV too low on average. About a fifth of the library was added after this comparison: most of its magnets, ordered alloys and semimetals, every crystal of over 24 atoms, and those with Pr, Nd or a noble gas. Eleven electron barriers with those metals, seven of them Cr's, were then 0.77 eV off, or 0.43 without Cr on BN, which was 2.2 eV too low. Three more were stopped unfinished.", "properties": {"electron barrier": {"bar": "missed, with an error in a change of substrate of 0.63 eV, against a bar of 0.40 and 1.31 for predicting no change", "least_change_taken_as_resolved": "0.65 eV"}, "hole barrier": {"bar": "missed, with an error in a change of substrate of 0.80 eV, against a bar of 0.40 and 1.71 for predicting no change", "least_change_taken_as_resolved": "0.8 eV"}}, "failed": {"a barrier's change between two metals on one substrate": "an error of 0.44 eV, against a bar of 0.40 and 0.38 for predicting no change", "work of separation": "an error in a change of 1.04 J/m², against a bar of 0.45 and 0.54 for predicting no change"}}, "known_limit": "Against measurements of liquid metals on crystals with a gap, this method's works of separation did worse than predicting no change. They are those of ideal, clean faces, and can be many times the measured ones, above all on diamond, SiC and nitrides. Our DFT code often warns that a k-mesh, which is shifted off Γ, lacks the crystal's symmetry. For 107 bulk crystals with that warning, the HSE06 gaps were within 0.1 eV of VASP's. Its effect on the slabs is untested.", "warnings": ["Nothing tests how far the two crystals would react in time, or whether this interface could be grown. Other faces, endings or oxygen contents can give very different values."], "caution": "Some of these results are doubtful; see the notes after them.", "substrate": {"formula": "AgAlSe2", "space_group": "I-42d", "lattice_lengths_A": [5.976, 5.976, 10.875], "face": "(101)", "cells_in_the_ending": 1, "outer_planes_before_relaxing": "Se, Al at 0.5 Å, Se at 1.1 Å, Al at 1.8 Å", "on_the_relaxed_bare_face": "each element's outermost atom lies at a depth of 0.0 Å for Se, 1.1 Å for Al and 2.9 Å for Ag", "hse06_gap_eV": 2.31, "r2scan_rvv10_gap_without_spin_orbit_coupling_eV": 1.78, "spin_orbit_coupling_included": true, "bare_ionisation_energy_eV": 6.39, "bare_electron_affinity_eV": 4.08}, "film": {"formula": "TaSb2", "space_group": "C2/m", "lattice_lengths_A": [10.245, 3.672, 8.328], "face": "(001)", "cells_in_the_ending": 1, "outer_planes_before_relaxing": "Ta, Sb at 0.6 Å, Sb at 2.2 Å, Ta at 2.7 Å", "on_the_relaxed_bare_face": "each element's outermost atom lies at a depth of 0.0 Å for Sb and 0.1 Å for Ta", "note": "The lattice lengths are the unstrained crystal's, and the bare levels the strained film's.", "bare_work_function_eV": 3.77}, "fit": "6 cells of TaSb₂(001) on 3 of AgAlSe₂(101), with [010] along [1-3-1], in 111.2 Å² and 168 atoms; the film is strained by +0.3% and −1.8% in the plane and +0.4% along its normal", "values": {"electron_barrier_eV": 0.74, "hole_barrier_eV": 1.57, "work_of_separation_J_per_m2": 1.56, "shortest_distance_across_A": 2.6, "interface_dipole_eV": -1.05}, "standard_errors": {}, "definitions": {"electron_barrier_eV": "The substrate's conduction edge less the Fermi level.", "hole_barrier_eV": "The Fermi level less the substrate's valence edge.", "work_of_separation_J_per_m2": "The energy to part the interface into two relaxed slabs, with the film still strained.", "shortest_distance_across_A": "The shortest distance between an atom of the substrate and one of the film.", "interface_dipole_eV": "How far joining raises the film's levels against the substrate's, from where a common vacuum level puts them."}, "search": ["the learned potential PET-MAD, with D3's dispersion, relaxed 120 placings of 6 pairs of endings, and has a work of separation of 1.65 J/m² for this one", "AgAlSe₂ ends, before relaxing and in one cell of its face, in Se, Al at 0.5 Å, Se at 1.1 Å, Al at 1.8 Å", "TaSb₂ ends, before relaxing and in one cell of its face, in Ta, Sb at 0.6 Å, Sb at 2.2 Å, Ta at 2.7 Å"], "other_endings": ["in the same DFT with AgAlSe₂ ending in Ag, Se at 0.7 Å, Ag at 1.3 Å, Se at 2.2 Å, which ranks 0.11 J/m² behind: electron barrier 0.77 eV, hole barrier 1.54 eV, dipole −0.86 eV and work of separation 1.45 J/m², with a bare ionisation energy of 6.16 eV for AgAlSe₂ and Ta–Se nearest across (its joined cell's furthest atom, of Se, moved 1.70 Å; less sure, for a rearranged joined cell and the start of a reaction or of mixing)", "in the same DFT with AgAlSe₂ ending in Ag, Se at 0.7 Å, Ag at 1.3 Å, Se at 2.2 Å and TaSb₂ ending in Sb, Ta at 2.0 Å, Sb at 2.5 Å, which ranks 0.73 J/m² behind: electron barrier 1.11 eV, hole barrier 1.20 eV, dipole −0.31 eV and work of separation 0.73 J/m², with a bare ionisation energy of 6.16 eV for AgAlSe₂, a bare work function of 4.65 eV for TaSb₂ and Sb–Se nearest across (its joined cell's furthest atom, of Sb, moved 1.43 Å; less sure, for a rearranged joined cell, a rearranged bare slab and the start of a reaction or of mixing)"], "bonding": "shortest distance across 2.60 Å (Ta–Se, the film's atom first); contacts within 1.17 times their covalent radii and 0.7 Å of both atoms' shortest: Ta–Se 8.1 per nm² at 2.60–2.91 Å, Ta–Al 4.5 per nm² at 2.73–2.83 Å, Sb–Al 2.7 per nm² at 2.84–3.03 Å", "structure": {"cell_A": [[8.964, 6.205, 0.0], [-8.964, 6.205, 0.0], [0.0, 0.0, 48.0]], "symbols": "Ag Se Ag Se Al Se Al Se Ag Se Ag Se Al Se Al Se Ag Se Ag Se Al Se Al Se Ag Se Ag Se Al Se Al Se Ag Se Ag Se Al Se Al Se Ag Se Ag Se Al Se Al Se Ag Se Ag Se Al Se Al Se Ag Se Ag Se Al Se Al Se Ag Se Ag Se Al Se Al Se Ag Se Ag Se Al Se Al Se Ag Se Ag Se Al Se Al Se Ag Se Ag Se Al Se Al Se Sb Sb Ta Sb Sb Ta Sb Sb Ta Sb Sb Ta Sb Sb Ta Sb Sb Ta Sb Sb Ta Sb Sb Ta Sb Sb Ta Sb Sb Ta Sb Sb Ta Sb Sb Ta Sb Sb Ta Sb Sb Ta Sb Sb Ta Sb Sb Ta Sb Sb Ta Sb Sb Ta Sb Sb Ta Sb Sb Ta Sb Sb Ta Sb Sb Ta Sb Sb Ta Sb Sb Ta", "substrate_atoms": 96, "positions_from_the_learned_potential_A": [[2.75, 7.64, 7.67], [0.88, 9.12, 7.07], [2.65, 10.4, 8.45], [-1.36, 6.63, 8.93], [0.08, 8.58, 9.22], [-4.24, 4.25, 10.0], [0.0, 12.39, 10.64], [1.49, 7.98, 11.1], [2.99, 9.98, 11.94], [-7.69, 5.69, 12.6], [0.0, 7.6, 13.25], [-4.48, 3.41, 14.1], [0.0, 11.42, 14.56], [1.71, 7.12, 15.22], [2.99, 9.04, 15.87], [1.49, 10.84, 16.33], [0.0, 6.65, 17.18], [-1.71, 8.56, 17.83], [-0.0, 10.47, 18.49], [1.49, 6.29, 19.34], [2.99, 8.09, 19.8], [1.71, 10.0, 20.45], [-5.98, 5.71, 21.11], [-1.49, 7.52, 21.57], [0.01, 9.53, 22.46], [-4.61, 5.29, 23.08], [3.06, 7.4, 23.79], [1.44, 9.25, 24.76], [-5.83, 4.72, 25.03], [-1.18, 5.7, 26.45], [1.52, 8.21, 26.97], [-4.2, 3.67, 26.58], [-3.23, 7.64, 7.67], [3.87, 2.92, 7.07], [5.64, 4.2, 8.45], [-7.33, 6.63, 8.93], [3.07, 2.38, 9.22], [-1.25, 10.45, 10.0], [2.99, 6.19, 10.64], [-4.49, 7.98, 11.1], [-2.99, 9.98, 11.94], [4.26, 5.69, 12.6], [-5.98, 7.6, 13.25], [-1.49, 9.61, 14.1], [2.99, 5.21, 14.56], [-4.26, 7.12, 15.22], [-2.99, 9.04, 15.87], [4.48, 4.64, 16.33], [-5.98, 6.65, 17.18], [1.28, 2.36, 17.83], [2.99, 4.27, 18.49], [-4.48, 6.29, 19.34], [-2.99, 8.09, 19.8], [4.7, 3.8, 20.45], [5.98, 5.71, 21.11], [1.49, 1.31, 21.57], [2.8, 3.49, 22.31], [7.2, 5.22, 23.1], [-2.73, 7.12, 23.92], [-4.53, 9.02, 24.3], [5.69, 4.74, 24.89], [-6.93, 6.66, 25.92], [3.45, 2.59, 26.51], [-1.94, 9.97, 26.54], [-0.24, 1.44, 7.67], [-2.11, 2.92, 7.07], [-0.33, 4.2, 8.45], [4.62, 6.63, 8.93], [-2.91, 2.38, 9.22], [1.74, 4.25, 10.0], [-2.99, 6.19, 10.64], [-1.5, 1.78, 11.1], [0.0, 3.77, 11.94], [-1.71, 5.69, 12.6], [5.98, 7.6, 13.25], [1.49, 3.41, 14.1], [-2.99, 5.21, 14.56], [-1.28, 0.92, 15.22], [-0.0, 2.83, 15.87], [-1.49, 4.64, 16.33], [5.98, 6.65, 17.18], [4.26, 8.56, 17.83], [-2.99, 4.27, 18.49], [7.47, 6.29, 19.34], [0.0, 1.89, 19.8], [-1.28, 3.8, 20.45], [-0.0, 5.71, 21.11], [4.48, 7.52, 21.57], [-3.03, 3.35, 22.39], [1.26, 5.49, 23.06], [0.39, 0.39, 23.83], [-1.12, 2.58, 24.07], [0.08, 4.45, 24.86], [4.78, 6.81, 25.76], [-2.31, 2.18, 26.08], [2.04, 4.58, 26.18], [-4.29, 6.95, 40.93], [-4.55, 4.13, 40.26], [-3.61, 5.96, 38.24], [-1.9, 3.61, 37.72], [-4.7, 4.35, 36.08], [-4.48, 7.2, 35.51], [-2.01, 3.8, 33.52], [-3.64, 5.97, 33.02], [-5.64, 5.68, 31.03], [-3.94, 3.35, 30.43], [-3.76, 6.19, 28.82], [-2.08, 3.88, 28.25], [0.19, 3.84, 40.93], [-0.07, 1.03, 40.26], [0.87, 2.86, 38.24], [-6.38, 6.72, 37.72], [-0.22, 1.25, 36.08], [-0.0, 4.09, 35.51], [-6.49, 6.9, 33.52], [0.84, 2.87, 33.02], [-1.18, 2.57, 31.0], [-8.44, 6.48, 30.48], [0.69, 3.01, 28.78], [-6.48, 6.93, 28.49], [1.69, 11.08, 40.93], [1.42, 8.27, 40.26], [2.37, 10.09, 38.24], [4.08, 7.75, 37.72], [1.27, 8.49, 36.08], [1.49, 11.33, 35.51], [3.97, 7.94, 33.52], [2.34, 10.1, 33.02], [0.34, 9.81, 31.04], [2.06, 7.46, 30.45], [2.21, 10.3, 28.8], [3.95, 7.91, 28.27], [6.17, 7.98, 40.93], [5.91, 5.17, 40.26], [6.85, 6.99, 38.24], [-0.4, 10.85, 37.72], [5.76, 5.39, 36.08], [5.98, 8.23, 35.51], [-0.51, 11.04, 33.52], [6.82, 7.0, 33.02], [4.83, 6.74, 31.02], [-2.46, 10.6, 30.53], [6.76, 7.18, 28.75], [-0.55, 10.92, 28.49], [-1.3, 9.01, 40.93], [-1.56, 6.2, 40.26], [-0.62, 8.03, 38.24], [1.09, 5.68, 37.72], [-1.71, 6.42, 36.08], [-1.5, 9.27, 35.51], [0.98, 5.87, 33.52], [-0.65, 8.04, 33.02], [-2.66, 7.75, 31.06], [-0.96, 5.38, 30.46], [-0.72, 8.13, 28.93], [0.95, 5.83, 28.25], [3.18, 5.91, 40.93], [2.92, 3.1, 40.26], [3.86, 4.92, 38.24], [-3.39, 8.78, 37.72], [2.77, 3.32, 36.08], [2.99, 6.16, 35.51], [-3.5, 8.97, 33.52], [3.83, 4.93, 33.02], [1.8, 4.65, 31.0], [-5.44, 8.54, 30.54], [3.76, 5.11, 28.85], [-3.48, 8.96, 28.46]], "relaxed_positions_A": [[2.75, 7.64, 7.67], [0.88, 9.12, 7.07], [2.65, 10.4, 8.45], [-1.36, 6.63, 8.93], [0.08, 8.58, 9.22], [-4.24, 4.25, 10.0], [0.0, 12.39, 10.64], [1.49, 7.98, 11.1], [2.99, 9.98, 11.94], [-7.69, 5.69, 12.6], [0.0, 7.6, 13.25], [-4.48, 3.41, 14.1], [0.0, 11.42, 14.56], [1.71, 7.12, 15.22], [2.99, 9.04, 15.87], [1.49, 10.84, 16.33], [0.0, 6.65, 17.18], [-1.71, 8.56, 17.83], [0.0, 10.47, 18.49], [1.49, 6.29, 19.34], [2.99, 8.09, 19.8], [1.71, 10.0, 20.45], [-5.98, 5.71, 21.11], [-1.49, 7.52, 21.57], [0.03, 9.54, 22.46], [-4.67, 5.31, 23.11], [3.1, 7.38, 23.81], [1.44, 9.18, 24.77], [-5.91, 4.7, 25.07], [-1.2, 5.73, 26.47], [1.51, 8.23, 27.03], [-4.24, 3.69, 26.61], [-3.23, 7.64, 7.67], [3.87, 2.92, 7.07], [5.64, 4.2, 8.45], [-7.33, 6.63, 8.93], [3.07, 2.38, 9.22], [-1.25, 10.45, 10.0], [2.99, 6.19, 10.64], [-4.49, 7.98, 11.1], [-2.99, 9.98, 11.94], [4.26, 5.69, 12.6], [-5.98, 7.6, 13.25], [-1.49, 9.61, 14.1], [2.99, 5.21, 14.56], [-4.26, 7.12, 15.22], [-2.99, 9.04, 15.87], [4.48, 4.64, 16.33], [-5.98, 6.65, 17.18], [1.28, 2.36, 17.83], [2.99, 4.27, 18.49], [-4.48, 6.29, 19.34], [-2.99, 8.09, 19.8], [4.7, 3.8, 20.45], [5.98, 5.71, 21.11], [1.49, 1.31, 21.57], [2.81, 3.49, 22.34], [7.19, 5.2, 23.09], [-2.78, 7.16, 23.89], [-4.57, 9.03, 24.36], [5.7, 4.73, 24.92], [-7.02, 6.65, 25.93], [3.39, 2.62, 26.59], [-1.94, 9.91, 26.56], [-0.24, 1.44, 7.67], [-2.11, 2.92, 7.07], [-0.33, 4.2, 8.45], [4.62, 6.63, 8.93], [-2.91, 2.38, 9.22], [1.74, 4.25, 10.0], [-2.99, 6.19, 10.64], [-1.5, 1.78, 11.1], [0.0, 3.77, 11.94], [-1.71, 5.69, 12.6], [5.98, 7.6, 13.25], [1.49, 3.41, 14.1], [-2.99, 5.21, 14.56], [-1.28, 0.92, 15.22], [0.0, 2.83, 15.87], [-1.49, 4.64, 16.33], [5.98, 6.65, 17.18], [4.26, 8.56, 17.83], [-2.99, 4.27, 18.49], [7.47, 6.29, 19.34], [0.0, 1.89, 19.8], [-1.28, 3.8, 20.45], [0.0, 5.71, 21.11], [4.48, 7.52, 21.57], [-3.08, 3.39, 22.38], [1.27, 5.49, 23.05], [0.35, 0.42, 23.81], [-1.15, 2.64, 24.04], [0.07, 4.48, 24.87], [4.84, 6.82, 25.74], [-2.29, 2.26, 26.08], [2.04, 4.62, 26.19], [-4.29, 6.95, 40.95], [-4.55, 4.13, 40.28], [-3.61, 5.96, 38.26], [-1.9, 3.62, 37.74], [-4.71, 4.36, 36.1], [-4.49, 7.2, 35.53], [-2.01, 3.81, 33.54], [-3.64, 5.97, 33.05], [-5.64, 5.69, 31.04], [-3.92, 3.34, 30.45], [-3.74, 6.2, 28.83], [-2.09, 3.87, 28.26], [0.19, 3.85, 40.95], [-0.07, 1.03, 40.28], [0.87, 2.86, 38.26], [-6.38, 6.72, 37.74], [-0.22, 1.25, 36.1], [-0.0, 4.1, 35.53], [-6.49, 6.91, 33.54], [0.84, 2.87, 33.05], [-1.18, 2.57, 31.02], [-8.41, 6.46, 30.5], [0.7, 3.0, 28.81], [-6.43, 6.93, 28.49], [1.68, 11.09, 40.95], [1.42, 8.27, 40.28], [2.36, 10.1, 38.26], [4.08, 7.75, 37.74], [1.27, 8.49, 36.1], [1.49, 11.34, 35.53], [3.97, 7.94, 33.54], [2.33, 10.11, 33.05], [0.33, 9.82, 31.03], [2.07, 7.44, 30.44], [2.23, 10.31, 28.83], [3.98, 7.93, 28.29], [6.17, 7.98, 40.95], [5.9, 5.17, 40.28], [6.85, 7.0, 38.26], [-0.41, 10.86, 37.74], [5.75, 5.39, 36.1], [5.97, 8.23, 35.53], [-0.52, 11.04, 33.54], [6.82, 7.01, 33.05], [4.84, 6.74, 31.05], [-2.43, 10.58, 30.56], [6.76, 7.18, 28.82], [-0.52, 10.9, 28.5], [-1.3, 9.02, 40.95], [-1.57, 6.2, 40.28], [-0.62, 8.03, 38.26], [1.09, 5.68, 37.74], [-1.72, 6.42, 36.1], [-1.5, 9.27, 35.53], [0.98, 5.87, 33.54], [-0.65, 8.04, 33.05], [-2.67, 7.76, 31.08], [-0.95, 5.36, 30.48], [-0.74, 8.14, 28.95], [0.91, 5.82, 28.27], [3.18, 5.92, 40.95], [2.92, 3.1, 40.28], [3.86, 4.93, 38.26], [-3.39, 8.79, 37.74], [2.76, 3.32, 36.1], [2.98, 6.17, 35.53], [-3.5, 8.98, 33.54], [3.83, 4.94, 33.05], [1.81, 4.63, 31.02], [-5.42, 8.52, 30.57], [3.76, 5.13, 28.88], [-3.45, 8.95, 28.46]], "largest_force_eV_per_A": 0.041}, "notes_on_the_results": {"warnings": ["TaSb₂ has few states at its Fermi level, which its faces, strain or doping can therefore move, and it's calculated without spin–orbit coupling.", "The joined cell has rearranged, moving an atom of Al in AgAlSe₂ by 1.7 Å, and another search could end elsewhere.", "The crystals have begun to react or mix, and the values include that. These atoms have lost at least half of their shortest bonds to their own crystal, and are bonded to the other: 2 Se of AgAlSe₂ (from Al to Ta) and 1 Al of AgAlSe₂ (from Se to Ta)."]}, "run_times": ["structure search with the learned potential PET-MAD and D3 (168 atoms): 565 s on 16 vCPUs (AMD EPYC).", "r²SCAN+rVV10 potentials and edges of a bulk crystal in our DFT code (8 atoms): 6 s on 16 vCPUs (AMD EPYC).", "HSE06 band edges of a bulk crystal in our DFT code (8 atoms): 9 s on 16 vCPUs (AMD EPYC).", "r²SCAN+rVV10 relaxation of a slab in our DFT code, 7 runs (72 to 168 atoms): 78 to 1,332 s each on 16 vCPUs (Intel Xeon).", "r²SCAN+rVV10 single point of a slab in our DFT code, 3 runs (168 atoms): 292 to 606 s each on 60 vCPUs (AMD EPYC, Intel Xeon).", "r²SCAN+rVV10 single point of a slab in our DFT code, 4 runs (72 to 96 atoms): 164 to 206 s each on 16 vCPUs (AMD EPYC, Intel Xeon)."]}